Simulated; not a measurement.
{"material": "P4/mmm CoPt(100) on Ia-3 Ho₂O₃(110)", "family": "metals on semiconductors and insulators", "design": {"substrate": "Ho2O3", "film": "CoPt", "fit": 1}, "method": "One abrupt interface between two stoichiometric slabs in vacuum, at 0 K, with the film strained to the substrate. Indices are on the axes of each space group's standard setting. Each crystal was relaxed beforehand in r²SCAN+rVV10 in VASP. The learned potential PET-MAD ranked its faces and endings, and with D3 chose the arrangement, and but for magnetic metals and some other magnets set the film's thinning and inner displacements and each slab's far face, which DFT holds as they are. r²SCAN+rVV10 in our DFT code (PAW, 480 eV, dipole correction) relaxed up to 6 Å on each side of the interface, and the same atoms of each slab alone, for up to three pairs of endings. The values are those of the pair with the highest work of separation less the cost of its two cuts, which is the potential's less what the bare slabs gain in DFT. Band edges are those of the unstrained bulk crystals in HSE06, plus any spin–orbit shift from r²SCAN in VASP, lined up by the atoms' potentials in each slab's middle, and followed to the interface along any field there.", "check_against_measurements": {"summary": "The barriers were compared with published measurements on 249 pairs, whatever face was measured and with a pair's two barriers related by its measured gap, and were 0.45 eV off for electrons and 0.53 for holes (root mean square), with the largest misses on wide gaps. Their differences between two substrates under one metal beat predicting none, though for electrons only narrowly without the gaps of over 5 eV, but those between two metals on one substrate didn't: they were 0.44 eV off against 0.38, though 70% of those measured at 0.2 eV or more had the right sign. The works were compared with those of 62 pairs, mostly from liquid drops on ceramics or glass and then raised by 28% (the median by which the solid metals' calculated surface energies exceed their liquids' measured surface tensions), and were 0.76 J/m² too high on average, most of all on nitrides, SiC and diamond, and their differences were worse than predicting none (1.04 against 0.54 J/m²). The dipole is unchecked. Where two metals' barriers were calculated to differ by 0.65 eV or more, the measured difference was typically a third of that, so a ranking of metals is the calculation's, and may not hold in real contacts. The 25 electron barriers that were calculated at 0.6 eV or less, with 1.5 eV or more for holes, were 0.5 eV too low on average. About a fifth of the library was added after this comparison: most of its magnets, ordered alloys and semimetals, every crystal of over 24 atoms, and those with Pr, Nd or a noble gas. Eleven electron barriers with those metals, seven of them Cr's, were then 0.77 eV off, or 0.43 without Cr on BN, which was 2.2 eV too low. Three more were stopped unfinished.", "properties": {"electron barrier": {"bar": "missed, with an error in a change of substrate of 0.63 eV, against a bar of 0.40 and 1.31 for predicting no change", "least_change_taken_as_resolved": "0.65 eV"}, "hole barrier": {"bar": "missed, with an error in a change of substrate of 0.80 eV, against a bar of 0.40 and 1.71 for predicting no change", "least_change_taken_as_resolved": "0.8 eV"}}, "failed": {"a barrier's change between two metals on one substrate": "an error of 0.44 eV, against a bar of 0.40 and 0.38 for predicting no change", "work of separation": "an error in a change of 1.04 J/m², against a bar of 0.45 and 0.54 for predicting no change"}}, "known_limit": "Against measurements of liquid metals on crystals with a gap, this method's works of separation did worse than predicting no change. They are those of ideal, clean faces, and can be many times the measured ones, above all on diamond, SiC and nitrides. Where our DFT code holds a lanthanide's 4f shell in the core, it uses pslibrary's PAW files with an added f projector. That projector was set by agreement with VASP, so a repeat in VASP isn't wholly independent.", "warnings": ["The 4f electrons of Ho are held in the core, as for a trivalent atom, by pslibrary's PAW files with an added f projector that was set by agreement with VASP.", "Only those faces of Ho₂O₃ that have small cells were tried, so it may have one of lower energy.", "Nothing tests how far the two crystals would react in time, or whether this interface could be grown. Other faces, endings or oxygen contents can give very different values."], "substrate": {"formula": "Ho2O3", "space_group": "Ia-3", "lattice_lengths_A": [10.5, 10.5, 10.5], "face": "(110)", "cells_in_the_ending": 1, "outer_planes_before_relaxing": "Ho₃O₃, HoO₃ at 0.4 Å, HoO₃ at 1.9 Å, Ho₃O₂ at 2.2 Å", "on_the_relaxed_bare_face": "each element's outermost atom lies at a depth of 0.0 Å for O and 0.1 Å for Ho", "hse06_gap_eV": 5.54, "r2scan_rvv10_gap_without_spin_orbit_coupling_eV": 4.48, "spin_orbit_coupling_included": true, "bare_ionisation_energy_eV": 5.9, "bare_electron_affinity_eV": 0.37}, "film": {"formula": "CoPt", "space_group": "P4/mmm", "lattice_lengths_A": [2.672, 2.672, 3.711], "face": "(100)", "cells_in_the_ending": 1, "outer_planes_before_relaxing": "Co, Pt at 1.3 Å, Co at 2.7 Å", "on_the_relaxed_bare_face": "each element's outermost atom lies at a depth of 0.0 Å for Co and 1.1 Å for Pt", "note": "The lattice lengths are the unstrained crystal's, and the bare levels the strained film's.", "bare_work_function_eV": 4.47}, "fit": "8 cells of CoPt(100) on 1 of Ho₂O₃(110), with [01-1] along [1-1-1], in 78.0 Å² and 180 atoms; the film is strained by +0.0% and −1.8% in the plane and +0.9% along its normal", "values": {"electron_barrier_eV": 1.84, "hole_barrier_eV": 3.7, "work_of_separation_J_per_m2": 1.97, "shortest_distance_across_A": 1.89, "interface_dipole_eV": 2.26}, "standard_errors": {"work_of_separation_J_per_m2": 0.01, "electron_barrier_eV": 0.02, "hole_barrier_eV": 0.02, "interface_dipole_eV": 0.08, "shortest_distance_across_A": 0.02}, "definitions": {"electron_barrier_eV": "The substrate's conduction edge less the Fermi level.", "hole_barrier_eV": "The Fermi level less the substrate's valence edge.", "work_of_separation_J_per_m2": "The energy to part the interface into two relaxed slabs, with the film still strained.", "shortest_distance_across_A": "The shortest distance between an atom of the substrate and one of the film.", "interface_dipole_eV": "How far joining raises the film's levels against the substrate's, from where a common vacuum level puts them.", "standard_errors": "Rough allowances for tied endings, a field in a slab, charge in r²SCAN's bands or a semimetal's gap on the k-mesh. They aren't statistical, and leave out the method's own error."}, "search": ["the learned potential PET-MAD, with D3's dispersion, relaxed 32 placings of 4 pairs of endings, and has a work of separation of 2.51 J/m² for this one", "Ho₂O₃ ends, before relaxing and in one cell of its face, in Ho₃O₃, HoO₃ at 0.4 Å, HoO₃ at 1.9 Å, Ho₃O₂ at 2.2 Å", "CoPt ends, before relaxing and in one cell of its face, in Co, Pt at 1.3 Å, Co at 2.7 Å", "CoPt's (100) is (110) on the fcc-like axes that are often used for it", "the potential has no spin, and was given Y in place of Ho and Ni in place of Co", "in the search, ferromagnetic CoPt kept its bulk's structure throughout"], "other_endings": ["in the same DFT with Ho₂O₃ ending in HoO₃, Ho₃O₂ at 0.4 Å, O at 0.6 Å, Ho₃O₃ at 2.1 Å, which ranks 0.02 J/m² behind: electron barrier 1.80 eV, hole barrier 3.74 eV, dipole +2.10 eV and work of separation 1.96 J/m², with a bare ionisation energy of 6.11 eV for Ho₂O₃ and Co–O nearest across (its joined cell's furthest atom, of Co, moved 0.46 Å)", "in the same DFT with CoPt ending in Pt, Co at 1.3 Å, Pt at 2.7 Å, which ranks 0.20 J/m² behind: electron barrier 2.30 eV, hole barrier 3.24 eV, dipole +2.05 eV and work of separation 2.02 J/m², with a bare work function of 4.71 eV for CoPt and Pt–O nearest across (its joined cell's furthest atom, of O, moved 0.15 Å)", "another pair of endings ties with the first, in this ranking or in the potential's alone, so its values could have come first"], "bonding": "shortest distance across 1.89 Å (Co–O, the film's atom first); contacts within 1.17 times their covalent radii and 0.7 Å of both atoms' shortest: Co–O 7.7 per nm² at 1.89–2.07 Å, Pt–Ho 5.1 per nm² at 3.00–3.29 Å, Co–Ho 5.1 per nm² at 3.15–3.39 Å", "structure": {"cell_A": [[9.093, 0.0, 0.0], [-3.031, 8.573, 0.0], [0.0, 0.0, 44.8]], "symbols": "O Ho O O Ho Ho O O Ho O Ho O O O Ho Ho O O O Ho O Ho O O Ho Ho O O Ho O Ho O O O Ho Ho O O O Ho O Ho O O Ho Ho O O Ho O Ho O O O Ho Ho O O O Ho O Ho O O Ho Ho O O Ho O Ho O O O Ho Ho O O O Ho O Ho O O Ho Ho O O Ho O Ho O O O Ho Ho O O O Ho Pt Co Pt Co Pt Co Pt Co Pt Co Pt Co Pt Co Pt Co Pt Co Pt Co Pt Co Pt Co Pt Co Pt Co Pt Co Pt Co Pt Co Pt Co Pt Co Pt Co Pt Co Pt Co Pt Co Pt Co Pt Co Pt Co Pt Co Pt Co Pt Co Pt Co Pt Co Pt Co Pt Co Pt Co Pt Co Pt Co Pt Co Pt Co Pt Co Pt Co", "substrate_atoms": 100, "positions_from_the_learned_potential_A": [[0.84, 4.23, 6.85], [4.29, 0.21, 7.03], [3.81, 2.33, 6.91], [6.61, 5.89, 7.06], [1.52, 2.2, 7.21], [4.58, 6.48, 7.25], [2.43, 6.91, 7.1], [-0.67, 1.92, 7.42], [-1.25, 4.13, 7.4], [2.26, 0.01, 7.47], [1.71, 5.3, 8.57], [5.21, 7.76, 8.82], [5.2, 0.79, 8.88], [4.01, 5.18, 8.85], [4.37, 2.97, 8.97], [-1.7, 7.21, 8.9], [6.55, 3.36, 9.12], [2.05, 3.07, 9.14], [-0.47, 5.35, 9.11], [7.42, 1.24, 9.23], [-0.73, 8.48, 10.54], [4.34, 6.56, 10.65], [2.03, 6.37, 10.61], [-0.46, 2.29, 10.8], [-1.5, 4.3, 10.88], [1.51, 8.57, 10.89], [6.54, 6.29, 10.94], [4.03, 2.21, 11.1], [1.72, 2.02, 11.1], [6.8, 0.07, 11.2], [-1.32, 7.36, 12.51], [6.53, 3.21, 12.59], [4.02, 5.54, 12.6], [-0.47, 5.21, 12.68], [1.71, 5.64, 12.76], [7.77, 1.35, 12.76], [2.04, 3.44, 12.83], [0.85, 7.78, 12.91], [0.85, 0.8, 12.92], [4.35, 3.35, 13.0], [3.88, 8.57, 14.29], [7.38, 4.43, 14.37], [-2.31, 6.67, 14.38], [3.75, 1.82, 14.52], [4.55, 6.43, 14.61], [1.52, 2.14, 14.61], [-0.72, 2.46, 14.7], [2.31, 6.19, 14.84], [1.71, 8.43, 14.85], [5.21, 4.29, 14.93], [7.77, 0.93, 16.23], [2.18, 3.49, 16.3], [-0.85, 5.08, 16.31], [0.99, 0.85, 16.39], [-1.71, 7.22, 16.47], [4.35, 2.94, 16.47], [0.47, 7.65, 16.54], [5.07, 7.32, 16.62], [5.59, 1.08, 16.63], [1.32, 5.5, 16.71], [5.34, 4.2, 18.0], [1.32, 2.28, 18.08], [8.1, 2.1, 18.09], [2.56, 6.57, 18.24], [4.55, -0.0, 18.32], [-1.52, 4.29, 18.32], [3.5, 2.0, 18.41], [-2.04, 6.47, 18.56], [4.74, 6.29, 18.56], [0.72, 4.37, 18.64], [4.74, 3.07, 19.96], [0.48, 7.5, 20.07], [1.0, 1.24, 20.04], [5.59, 0.91, 20.15], [7.77, 1.33, 20.17], [1.71, 5.63, 20.21], [5.06, 7.7, 20.32], [6.91, 3.5, 20.36], [3.88, 5.07, 20.39], [-1.71, 7.62, 20.43], [0.84, 4.3, 21.8], [4.37, 0.12, 21.89], [3.78, 2.36, 21.86], [6.77, 6.14, 22.02], [1.52, 2.15, 22.06], [4.53, 6.38, 22.15], [2.31, 6.74, 22.19], [8.37, 1.87, 22.27], [-1.35, 4.14, 22.33], [2.19, 0.01, 22.41], [1.67, 5.24, 23.74], [5.21, 7.66, 23.91], [5.22, 0.77, 23.9], [3.93, 5.09, 23.87], [4.33, 2.92, 23.96], [-1.7, 7.29, 23.91], [6.56, 3.26, 23.95], [2.02, 3.01, 24.01], [-0.52, 5.44, 24.01], [7.4, 1.12, 24.07], [2.95, 7.43, 37.95], [5.22, 1.0, 36.6], [2.95, 7.43, 35.25], [5.22, 1.0, 33.9], [2.95, 7.43, 32.55], [5.22, 1.0, 31.2], [2.95, 7.43, 29.86], [5.22, 1.0, 28.51], [2.95, 7.43, 27.16], [5.22, 1.0, 25.81], [-1.6, 7.43, 37.95], [0.68, 1.0, 36.6], [-1.6, 7.43, 35.25], [0.68, 1.0, 33.9], [-1.6, 7.43, 32.55], [0.68, 1.0, 31.2], [-1.6, 7.43, 29.86], [0.68, 1.0, 28.51], [-1.6, 7.43, 27.16], [0.68, 1.0, 25.81], [1.43, 5.29, 37.95], [0.68, 7.43, 36.6], [1.43, 5.29, 35.25], [0.68, 7.43, 33.9], [1.43, 5.29, 32.55], [0.68, 7.43, 31.2], [1.43, 5.29, 29.86], [0.68, 7.43, 28.51], [1.43, 5.29, 27.16], [0.68, 7.43, 25.81], [4.46, 3.14, 37.95], [3.71, 5.29, 36.6], [4.46, 3.14, 35.25], [3.71, 5.29, 33.9], [4.46, 3.14, 32.55], [3.71, 5.29, 31.2], [4.46, 3.14, 29.86], [3.71, 5.29, 28.51], [4.46, 3.14, 27.16], [3.71, 5.29, 25.81], [5.98, 5.29, 37.95], [5.22, 7.43, 36.6], [5.98, 5.29, 35.25], [5.22, 7.43, 33.9], [5.98, 5.29, 32.55], [5.22, 7.43, 31.2], [5.98, 5.29, 29.86], [5.22, 7.43, 28.51], [5.98, 5.29, 27.16], [5.22, 7.43, 25.81], [-0.08, 3.14, 37.95], [-0.84, 5.29, 36.6], [-0.08, 3.14, 35.25], [-0.84, 5.29, 33.9], [-0.08, 3.14, 32.55], [-0.84, 5.29, 31.2], [-0.08, 3.14, 29.86], [-0.84, 5.29, 28.51], [-0.08, 3.14, 27.16], [-0.84, 5.29, 25.81], [2.95, 1.0, 37.95], [2.19, 3.14, 36.6], [2.95, 1.0, 35.25], [2.19, 3.14, 33.9], [2.95, 1.0, 32.55], [2.19, 3.14, 31.2], [2.95, 1.0, 29.86], [2.19, 3.14, 28.51], [2.95, 1.0, 27.16], [2.19, 3.14, 25.81], [7.5, 1.0, 37.95], [6.74, 3.14, 36.6], [7.5, 1.0, 35.25], [6.74, 3.14, 33.9], [7.5, 1.0, 32.55], [6.74, 3.14, 31.2], [7.5, 1.0, 29.86], [6.74, 3.14, 28.51], [7.5, 1.0, 27.16], [6.74, 3.14, 25.81]], "relaxed_positions_A": [[0.84, 4.23, 6.85], [4.29, 0.21, 7.03], [3.81, 2.33, 6.91], [6.61, 5.89, 7.06], [1.52, 2.2, 7.21], [4.58, 6.48, 7.25], [2.43, 6.91, 7.1], [-0.67, 1.92, 7.42], [-1.25, 4.13, 7.4], [2.26, 0.01, 7.47], [1.71, 5.3, 8.57], [5.21, 7.76, 8.82], [5.2, 0.79, 8.88], [4.01, 5.18, 8.85], [4.37, 2.97, 8.97], [-1.7, 7.21, 8.9], [6.55, 3.36, 9.12], [2.05, 3.07, 9.14], [-0.47, 5.35, 9.11], [7.42, 1.24, 9.23], [-0.73, 8.48, 10.54], [4.34, 6.56, 10.65], [2.03, 6.37, 10.61], [-0.46, 2.29, 10.8], [-1.5, 4.3, 10.88], [1.51, 8.57, 10.89], [6.54, 6.29, 10.94], [4.03, 2.21, 11.1], [1.72, 2.02, 11.1], [6.8, 0.07, 11.2], [-1.32, 7.36, 12.51], [6.53, 3.21, 12.59], [4.02, 5.54, 12.6], [-0.47, 5.21, 12.68], [1.71, 5.64, 12.76], [7.77, 1.35, 12.76], [2.04, 3.44, 12.83], [0.85, 7.78, 12.91], [0.85, 0.8, 12.92], [4.35, 3.35, 13.0], [3.88, 8.57, 14.29], [7.38, 4.43, 14.37], [-2.31, 6.67, 14.38], [3.75, 1.82, 14.52], [4.55, 6.43, 14.61], [1.52, 2.14, 14.61], [-0.72, 2.46, 14.7], [2.31, 6.19, 14.84], [1.71, 8.43, 14.85], [5.21, 4.29, 14.93], [7.77, 0.93, 16.23], [2.18, 3.49, 16.3], [-0.85, 5.08, 16.31], [0.99, 0.85, 16.39], [-1.71, 7.22, 16.47], [4.35, 2.94, 16.47], [0.47, 7.65, 16.54], [5.07, 7.32, 16.62], [5.59, 1.08, 16.63], [1.32, 5.5, 16.71], [5.34, 4.2, 18.0], [1.32, 2.28, 18.08], [8.1, 2.1, 18.09], [2.56, 6.57, 18.24], [4.55, 0.0, 18.32], [-1.52, 4.29, 18.32], [3.5, 2.0, 18.41], [-2.04, 6.47, 18.56], [4.74, 6.29, 18.56], [0.72, 4.37, 18.64], [4.75, 3.07, 19.93], [0.47, 7.5, 20.03], [0.99, 1.23, 20.0], [5.6, 0.92, 20.1], [7.78, 1.34, 20.16], [1.72, 5.64, 20.18], [5.07, 7.71, 20.27], [6.92, 3.5, 20.33], [3.88, 5.07, 20.34], [-1.72, 7.64, 20.41], [0.86, 4.31, 21.74], [4.36, 0.13, 21.81], [3.76, 2.35, 21.77], [6.78, 6.14, 21.96], [1.53, 2.16, 22.0], [4.53, 6.39, 22.09], [2.31, 6.74, 22.13], [8.4, 1.91, 22.22], [-1.32, 4.16, 22.29], [2.19, 0.03, 22.37], [1.68, 5.23, 23.66], [5.24, 7.73, 23.72], [5.25, 0.81, 23.74], [3.94, 5.07, 23.77], [4.33, 2.9, 23.87], [-1.71, 7.29, 23.82], [6.54, 3.26, 23.85], [2.06, 3.05, 23.94], [-0.5, 5.48, 23.94], [7.37, 1.13, 23.98], [2.94, 7.42, 37.81], [5.22, 0.99, 36.46], [2.94, 7.42, 35.11], [5.22, 0.99, 33.76], [2.94, 7.42, 32.42], [5.22, 0.99, 31.07], [2.96, 7.41, 29.74], [5.2, 0.99, 28.41], [3.0, 7.34, 27.01], [5.07, 0.72, 25.74], [-1.6, 7.42, 37.81], [0.67, 0.99, 36.46], [-1.6, 7.42, 35.11], [0.67, 0.99, 33.76], [-1.6, 7.42, 32.42], [0.67, 0.99, 31.07], [-1.6, 7.42, 29.74], [0.65, 0.99, 28.51], [-1.61, 7.42, 26.98], [0.59, 0.98, 26.11], [1.43, 5.28, 37.81], [0.67, 7.42, 36.46], [1.43, 5.28, 35.11], [0.67, 7.42, 33.76], [1.43, 5.28, 32.42], [0.67, 7.42, 31.07], [1.44, 5.27, 29.73], [0.69, 7.41, 28.5], [1.55, 5.18, 26.95], [0.68, 7.34, 26.12], [4.46, 3.14, 37.81], [3.7, 5.28, 36.46], [4.46, 3.14, 35.11], [3.7, 5.28, 33.76], [4.46, 3.14, 32.42], [3.7, 5.28, 31.07], [4.45, 3.13, 29.73], [3.72, 5.24, 28.39], [4.45, 3.12, 26.95], [3.85, 5.35, 25.7], [5.97, 5.28, 37.81], [5.22, 7.42, 36.46], [5.97, 5.28, 35.11], [5.22, 7.42, 33.76], [5.97, 5.28, 32.42], [5.22, 7.42, 31.07], [5.97, 5.28, 29.75], [5.23, 7.46, 28.41], [5.98, 5.31, 27.06], [5.21, 7.48, 25.78], [-0.09, 3.14, 37.81], [-0.85, 5.28, 36.46], [-0.09, 3.14, 35.11], [-0.85, 5.28, 33.76], [-0.09, 3.14, 32.42], [-0.85, 5.28, 31.07], [-0.1, 3.15, 29.75], [-0.83, 5.3, 28.4], [-0.17, 3.14, 27.04], [-0.78, 5.27, 25.86], [2.94, 0.99, 37.81], [2.18, 3.14, 36.46], [2.94, 0.99, 35.11], [2.18, 3.14, 33.76], [2.94, 0.99, 32.42], [2.18, 3.14, 31.07], [2.94, 0.99, 29.74], [2.19, 3.12, 28.41], [2.93, 0.97, 27.01], [2.01, 2.93, 25.82], [7.49, 0.99, 37.81], [6.73, 3.14, 36.46], [7.49, 0.99, 35.11], [6.73, 3.14, 33.76], [7.49, 0.99, 32.42], [6.73, 3.14, 31.07], [7.47, 1.0, 29.74], [6.69, 3.15, 28.4], [7.36, 1.05, 26.98], [6.74, 3.31, 25.77]], "largest_force_eV_per_A": 0.072}, "run_times": ["structure search with the learned potential PET-MAD and D3 (180 atoms): 605 s on 16 vCPUs (AMD EPYC).", "r²SCAN+rVV10 potentials and edges of a bulk crystal in our DFT code (40 atoms): 13 s on 16 vCPUs (Intel Xeon).", "HSE06 band edges of a bulk crystal in our DFT code (40 atoms): 229 s on 60 vCPUs (Intel Xeon).", "r²SCAN+rVV10 relaxation of a slab in our DFT code, 7 runs (100 to 180 atoms): 75 to 4,942 s each on 16 vCPUs (AMD EPYC, Intel Xeon).", "r²SCAN+rVV10 single point of a slab in our DFT code, 3 runs (180 atoms): 961 to 1,420 s each on 60 vCPUs (AMD EPYC).", "r²SCAN+rVV10 single point of a slab in our DFT code, 4 runs (80 to 100 atoms): 83 to 612 s each on 16 vCPUs (AMD EPYC).", "r²SCAN+rVV10 relaxation of a slab in our DFT code, 2 runs (80 atoms): 403 to 637 s each on 16 vCPUs (AMD EPYC)."]}